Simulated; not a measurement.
{"formula": "EuAt2·2H2O", "space_group": "C2/c", "property": "magnetic ground state among collinear orders", "method": {"name": "r²SCAN", "program": "dft", "known_error": "On compounds whose moments are Eu's in our tests, it told rightly whether a magnet has a net moment or is an antiferromagnet in 40 of 65, gave a net moment to 25 of the 51 antiferromagnets, and gave moments to all 6 that have no magnetic order."}, "notes": ["The moments are spins alone, and a site's is that within a sphere whose radius is about 0.4 of its atom's shortest bond.", "The values with spin–orbit coupling rest on a further run, with no atom moved and the spins started along c. All the others leave it out.", "Nearly all the compounds of At from which the hull is built are copies of like elements' compounds, so a missing competing phase is likelier than usual.", "r²SCAN can make the volume of a compound of divalent Eu 5% too small. Spin–orbit coupling, left out unless a result names it, is strong in At. In our r²SCAN tests it raised four astatides' formation energies by 0.2 eV per At atom, lowered KAtF₄'s by as much, and narrowed the astatides' gaps by up to 0.9 eV.", "r²SCAN puts europium's filled 4f states too high, so the real gap may be much wider than r²SCAN's.", "The ground state's two gaps alone don't show whether spin–orbit coupling has inverted the bands.", "With spin–orbit coupling a gap in r²SCAN is usually too narrow, unless the bands are inverted, so it needn't be nearer the real one than the gap without."], "caution": "Some of these results are doubtful; see the notes after them.", "structure": {"cell": {"a": 10.907, "b": 7.573, "c": 8.397, "beta": 108.57}, "sites": [["Eu", "4e", 0, 0.0919, 0.25], ["O", "8f", 0.0112, 0.1964, 0.9468], ["H", "8f", 0.0622, 0.273, 0.6091], ["H", "8f", 0.0865, 0.2713, 0.957], ["At", "8f", 0.2039, 0.4709, 0.3336]], "relaxed_in": "r²SCAN", "starting_structure": "a guess, made by putting other elements into another crystal's structure, with its cell estimated from like compounds, by learned potentials and a fit to DFT's volumes"}, "values": {"magnetic_order": "ferromagnetic", "kind_of_order_is_decided_in_this_method": false, "net_moment_μB_per_formula_unit": 7.0, "magnetisation_T": 0.5, "site_moments_μB": {"Eu": 6.86}, "with_spin_orbit": {"sizes_of_spin_moments_μB": {"Eu": 6.83}, "net_spin_moment_μB_per_formula_unit": 6.98}, "without_it_on_the_same_k_points": {"sizes_of_spin_moments_μB": {"Eu": 6.86}, "net_spin_moment_μB_per_formula_unit": 7.0}, "list_of_orders": [{"order": "parallel spins", "energy_meV_per_magnetic_atom": 0}, {"order": "spins opposed in half of the Eu–Eu pairs at 4.42 Å and half at 6.21 Å", "energy_meV_per_magnetic_atom": 0.2}, {"order": "spins opposed in half of the Eu–Eu pairs at 4.42 Å and none at 6.21 Å", "energy_meV_per_magnetic_atom": 0.2}, {"order": "spins opposed in all of the Eu–Eu pairs at 4.42 Å and half at 6.21 Å", "energy_meV_per_magnetic_atom": 0.3}]}, "ground_state": {"method": "r²SCAN", "program": "dft", "energy_above_hull_meV_per_atom": 3}, "notes_on_the_results": {"notes": ["By their coarse meshes of k-points, the list's energies can be several meV off.", "The lowest orders that were compared lie within 1 meV per magnetic atom of each other, so in this method the crystal would order only below about 10 K, if at all, unless other pairs of spins couple more strongly.", "The magnetic order is undecided, since the lowest states are too close to rank with confidence. One of them has opposed spins and no net moment, and the values are for another.", "This is the lowest state found from ten collinear starts. The list's distances and energies, per Eu, are from rougher runs with fewer k-points, on the structure relaxed from parallel spins. The gap depends on the order: in r²SCAN and on the same k-points, another state, with opposed spins and no net moment, has a gap that is 0.14 eV wider. The list leaves out further states, from +0.3 up."]}}